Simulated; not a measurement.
{"series": "N₂ molecules in amorphous In–Ga–Zn oxides with Ga:Zn = 2:1", "what_changes": "In's share of the cations, and the rate of cooling where the members' names differ in it", "about": "These values are gathered from the members' own records, and the series may have further members that aren't given here. A pair of members is compared in the methods that have both. The methods disagree on it if two put it in opposite orders, each by more than any stated margin, and it's otherwise too close to tell if one is within that margin. Signs are counted likewise. A percentage is null where the mean size is within the margin. Agreement between methods doesn't show that they're right.", "quantities": [{"quantity": "the mean over sites of the barrier of the lowest hop found at charge 0 (N₂ moves to another place), in eV", "methods_and_checks": ["Plane-wave PAW DFT in our DFT code, in periodic amorphous cells of about 72 metal atoms that a learned potential quenched and r²SCAN relaxed. r²SCAN found the structures, and the hybrids are single points there. DD-PBE0 has 1/ε∞ of exact exchange, and HISS is a double range-separated hybrid. Each site is an O that was chosen beside its cell's widest void. \"HSE06, relaxed\" is no single point, but has each structure converged again in HSE06. At each charge DFT relaxed starting structures about the site. Where a first round of those gave a form of the wanted sort, with an even number of electrons, a learned potential proposed more. The lowest form of that sort was taken, which needn't be the lowest in the cell. Where hops were searched, it then settled, step by step, into any lower minimum that it reaches with its charge kept, either over less than 0.2 eV or, if that minimum is no hop away, by a way no higher than its lowest hop. The film wasn't annealed about it. Only whole, neutral N₂ was searched. The first starts lay within about 3.5 Å of the chosen O, and were followed wherever they relaxed to. No dispersion correction was added, which would lower a molecule's energy in the film. Its turning and rattling are treated as harmonic vibrations, which is crude in a wide void. A hop moves the defect by over 1.5 Å, or changes which anions are bonded to each other. It keeps its charge all the way, and in r²SCAN has a barrier back of at least 0.15 eV. Ways on which the charge leaves for a band weren't aimed at, and don't count. A hop may only cross the void that it's in, and leaving that can take several times as much, so the lowest doesn't show how mobile it is. It starts beside its cell's widest void, so the barriers to leaving that are probably higher than those between narrower places. A hop's barrier is r²SCAN's highest saddle over the start, with no zero-point energy or correction for images. Where it has several, those within 0.1 eV of that one were tested too, and some lower ones, as where its prefactor is large. Its rate adds the waiting time over any of them that lengthens the wait by a quarter or more in some method. An untested one may still be the slowest. A rate is along that one way, and counts no time in any minimum but the start. A hop's end may fall further. A single hop may be undone, so these aren't the activation energies of diffusion. A hop is a site's lowest of its sort in r²SCAN, even where the defect would sooner ionise. A site has no value where none of that sort was converged, and may have none where its search suggests a lower one, so those that have one needn't be typical. Nor has it one in a method in which the hop is shallow, with a filled level at its start or a counted saddle over the conduction edge or within 0.3 eV of it. Of a site's hops that end with the same sort of bonds among anions, only the lowest counts, and none does where a lower way was left unjoined. Two sites that lead to one form and hop count once. The methods share their sites, so they can agree on a difference that is only the sites' scatter. At 14 sites of seven such defects in two compositions, r²SCAN's search was repeated with about twice the starts and paths. Two, of F and Cl in an O's place, found lower starts and hadn't ended. Of the others' 14 lowest barriers, eight stayed within 0.05 eV, and six fell, by 3 to 23%, so a lower hop is often missed. Converged again in cells four times as large, in r²SCAN at the lower cutoff, 13 barriers moved by 0.06 eV (root mean square; 4% of their mean), and one of them by about 20%. Another, which moves 26 atoms, didn't converge there. At the same structures, 94 r²SCAN barriers, none of them O₂'s, differed in VASP by 0.05 eV (root mean square; 4% of their mean), and the oxide ion's by 9%. Against the RPA at the same structures, 131 barriers of F, Cl, N₂ and the oxide ion differed by 8% in r²SCAN, 4% in HSE06, 5% in DD-PBE0 and 14% in HISS (root mean squares, over their mean of 1.3 eV). These defects' prefactors weren't tested, and nor was the harmonic approximation. We know of no measured barrier or rate that is surely this defect's, so these values are unchecked."], "members": [{"member": "In:Ga:Zn = 0:2:1, cooled at 10 K/ps", "note": "Over 8 of 8 sites, with a standard error of about 0.19.", "r²SCAN": 1.34, "HSE06": 1.41, "DD-PBE0": 1.41, "HISS": 1.44, "HSE06, relaxed": 1.41}, {"member": "In:Ga:Zn = 1:2:1, cooled at 10 K/ps", "note": "Over 7 of 8 sites, with a standard error of about 0.35.", "r²SCAN": 2.06, "HSE06": 2.14, "DD-PBE0": 2.14, "HISS": 2.21, "HSE06, relaxed": 2.14}, {"member": "In:Ga:Zn = 2:2:1, cooled at 10 K/ps", "note": "Over 6 of 8 sites, with a standard error of about 0.16. Those that have it needn't be typical.", "r²SCAN": 1.29, "HSE06": 1.35, "DD-PBE0": 1.36, "HISS": 1.45, "HSE06, relaxed": 1.35}, {"member": "In:Ga:Zn = 3:2:1, cooled at 10 K/ps", "note": "Over 7 of 8 sites, with a standard error of about 0.32.", "r²SCAN": 1.55, "HSE06": 1.59, "DD-PBE0": 1.59, "HISS": 1.65, "HSE06, relaxed": 1.6}], "agreement": {"margin": 0.49, "all methods": {"on_each_member's_sign": {"agree": 4, "disagree": 0}, "on_each_pair's_order": {"agree": 3, "disagree": 0, "too_close_to_tell": 3}}, "HSE06 against r²SCAN": {"on_each_member's_sign": {"agree": 4, "disagree": 0}, "on_each_pair's_order": {"agree": 3, "disagree": 0, "too_close_to_tell": 3}, "mean_difference": 0.0625, "mean_absolute_difference_as_percent_of_the_mean_size": 4.0, "mean_absolute_difference_in_changes_between_members_as_percent_of_their_mean_size": null}, "DD-PBE0 against r²SCAN": {"on_each_member's_sign": {"agree": 4, "disagree": 0}, "on_each_pair's_order": {"agree": 3, "disagree": 0, "too_close_to_tell": 3}, "mean_difference": 0.065, "mean_absolute_difference_as_percent_of_the_mean_size": 4.2, "mean_absolute_difference_in_changes_between_members_as_percent_of_their_mean_size": null}, "HISS against r²SCAN": {"on_each_member's_sign": {"agree": 4, "disagree": 0}, "on_each_pair's_order": {"agree": 3, "disagree": 0, "too_close_to_tell": 3}, "mean_difference": 0.127, "mean_absolute_difference_as_percent_of_the_mean_size": 8.2, "mean_absolute_difference_in_changes_between_members_as_percent_of_their_mean_size": null}, "HSE06, relaxed against r²SCAN": {"on_each_member's_sign": {"agree": 4, "disagree": 0}, "on_each_pair's_order": {"agree": 3, "disagree": 0, "too_close_to_tell": 3}, "mean_difference": 0.065, "mean_absolute_difference_as_percent_of_the_mean_size": 4.2, "mean_absolute_difference_in_changes_between_members_as_percent_of_their_mean_size": null}}}, {"quantity": "the mean over sites of log10 of the rate per second of the lowest hop found at charge 0 (N₂ moves to another place), at 400 °C", "methods_and_checks": ["Plane-wave PAW DFT in our DFT code, in periodic amorphous cells of about 72 metal atoms that a learned potential quenched and r²SCAN relaxed. r²SCAN found the structures, and the hybrids are single points there. DD-PBE0 has 1/ε∞ of exact exchange, and HISS is a double range-separated hybrid. Each site is an O that was chosen beside its cell's widest void. \"HSE06, relaxed\" is no single point, but has each structure converged again in HSE06. At each charge DFT relaxed starting structures about the site. Where a first round of those gave a form of the wanted sort, with an even number of electrons, a learned potential proposed more. The lowest form of that sort was taken, which needn't be the lowest in the cell. Where hops were searched, it then settled, step by step, into any lower minimum that it reaches with its charge kept, either over less than 0.2 eV or, if that minimum is no hop away, by a way no higher than its lowest hop. The film wasn't annealed about it. Only whole, neutral N₂ was searched. The first starts lay within about 3.5 Å of the chosen O, and were followed wherever they relaxed to. No dispersion correction was added, which would lower a molecule's energy in the film. Its turning and rattling are treated as harmonic vibrations, which is crude in a wide void. A hop moves the defect by over 1.5 Å, or changes which anions are bonded to each other. It keeps its charge all the way, and in r²SCAN has a barrier back of at least 0.15 eV. Ways on which the charge leaves for a band weren't aimed at, and don't count. A hop may only cross the void that it's in, and leaving that can take several times as much, so the lowest doesn't show how mobile it is. It starts beside its cell's widest void, so the barriers to leaving that are probably higher than those between narrower places. A hop's barrier is r²SCAN's highest saddle over the start, with no zero-point energy or correction for images. Where it has several, those within 0.1 eV of that one were tested too, and some lower ones, as where its prefactor is large. Its rate adds the waiting time over any of them that lengthens the wait by a quarter or more in some method. An untested one may still be the slowest. A rate is along that one way, and counts no time in any minimum but the start. A hop's end may fall further. A single hop may be undone, so these aren't the activation energies of diffusion. A hop is a site's lowest of its sort in r²SCAN, even where the defect would sooner ionise. A site has no value where none of that sort was converged, and may have none where its search suggests a lower one, so those that have one needn't be typical. Nor has it one in a method in which the hop is shallow, with a filled level at its start or a counted saddle over the conduction edge or within 0.3 eV of it. Of a site's hops that end with the same sort of bonds among anions, only the lowest counts, and none does where a lower way was left unjoined. Rates are from harmonic transition-state theory with quantum modes and no thermal expansion, times Skodje and Truhlar's tunnelling factor for a parabolic barrier. A prefactor is one saddle's rate divided by exp(−barrier/kT), so it includes the zero-point energy, which the barrier leaves out. Every method's rate has r²SCAN's prefactor, in which any other mode within 15 cm⁻¹ of zero counts as 15. Two sites that lead to one form and hop count once. The methods share their sites, so they can agree on a difference that is only the sites' scatter. At 14 sites of seven such defects in two compositions, r²SCAN's search was repeated with about twice the starts and paths. Two, of F and Cl in an O's place, found lower starts and hadn't ended. Of the others' 14 lowest barriers, eight stayed within 0.05 eV, and six fell, by 3 to 23%, so a lower hop is often missed. Converged again in cells four times as large, in r²SCAN at the lower cutoff, 13 barriers moved by 0.06 eV (root mean square; 4% of their mean), and one of them by about 20%. Another, which moves 26 atoms, didn't converge there. At the same structures, 94 r²SCAN barriers, none of them O₂'s, differed in VASP by 0.05 eV (root mean square; 4% of their mean), and the oxide ion's by 9%. Against the RPA at the same structures, 131 barriers of F, Cl, N₂ and the oxide ion differed by 8% in r²SCAN, 4% in HSE06, 5% in DD-PBE0 and 14% in HISS (root mean squares, over their mean of 1.3 eV). These defects' prefactors weren't tested, and nor was the harmonic approximation. We know of no measured barrier or rate that is surely this defect's, so these values are unchecked."], "members": [{"member": "In:Ga:Zn = 0:2:1, cooled at 10 K/ps", "note": "Over 8 of 8 sites, with a standard error of about 1.58.", "r²SCAN": 2.1, "HSE06": 1.6, "DD-PBE0": 1.6, "HISS": 1.4, "HSE06, relaxed": 1.6}, {"member": "In:Ga:Zn = 1:2:1, cooled at 10 K/ps", "note": "Over 7 of 8 sites, with a standard error of about 2.49.", "r²SCAN": -3.0, "HSE06": -3.6, "DD-PBE0": -3.6, "HISS": -4.1, "HSE06, relaxed": -3.6}, {"member": "In:Ga:Zn = 2:2:1, cooled at 10 K/ps", "note": "Over 6 of 8 sites, with a standard error of about 1.33. Those that have it needn't be typical.", "r²SCAN": 2.9, "HSE06": 2.4, "DD-PBE0": 2.3, "HISS": 1.7, "HSE06, relaxed": 2.5}, {"member": "In:Ga:Zn = 3:2:1, cooled at 10 K/ps", "note": "Over 7 of 8 sites, with a standard error of about 2.31.", "r²SCAN": 0.4, "HSE06": 0.1, "DD-PBE0": 0.1, "HISS": -0.3, "HSE06, relaxed": 0.1}], "agreement": {"margin": 3.52, "all methods": {"on_each_member's_sign": {"agree": 0, "disagree": 0, "too_close_to_tell": 4}, "on_each_pair's_order": {"agree": 2, "disagree": 0, "too_close_to_tell": 4}}, "HSE06 against r²SCAN": {"on_each_member's_sign": {"agree": 0, "disagree": 0, "too_close_to_tell": 4}, "on_each_pair's_order": {"agree": 2, "disagree": 0, "too_close_to_tell": 4}, "mean_difference": -0.475, "mean_absolute_difference_as_percent_of_the_mean_size": null, "mean_absolute_difference_in_changes_between_members_as_percent_of_their_mean_size": null}, "DD-PBE0 against r²SCAN": {"on_each_member's_sign": {"agree": 0, "disagree": 0, "too_close_to_tell": 4}, "on_each_pair's_order": {"agree": 2, "disagree": 0, "too_close_to_tell": 4}, "mean_difference": -0.5, "mean_absolute_difference_as_percent_of_the_mean_size": null, "mean_absolute_difference_in_changes_between_members_as_percent_of_their_mean_size": null}, "HISS against r²SCAN": {"on_each_member's_sign": {"agree": 0, "disagree": 0, "too_close_to_tell": 4}, "on_each_pair's_order": {"agree": 2, "disagree": 0, "too_close_to_tell": 4}, "mean_difference": -0.925, "mean_absolute_difference_as_percent_of_the_mean_size": null, "mean_absolute_difference_in_changes_between_members_as_percent_of_their_mean_size": null}, "HSE06, relaxed against r²SCAN": {"on_each_member's_sign": {"agree": 0, "disagree": 0, "too_close_to_tell": 4}, "on_each_pair's_order": {"agree": 2, "disagree": 0, "too_close_to_tell": 4}, "mean_difference": -0.45, "mean_absolute_difference_as_percent_of_the_mean_size": null, "mean_absolute_difference_in_changes_between_members_as_percent_of_their_mean_size": null}}}, {"quantity": "the mean over sites of the formation energy at charge 0, in eV", "methods_and_checks": ["Plane-wave PAW DFT in our DFT code, in periodic amorphous cells of about 72 metal atoms that a learned potential quenched and r²SCAN relaxed. r²SCAN found the structures, and the hybrids are single points there. DD-PBE0 has 1/ε∞ of exact exchange, and HISS is a double range-separated hybrid. Each site is an O that was chosen beside its cell's widest void. \"HSE06, relaxed\" is no single point, but has each structure converged again in HSE06. At each charge DFT relaxed starting structures about the site. Where a first round of those gave a form of the wanted sort, with an even number of electrons, a learned potential proposed more. The lowest form of that sort was taken, which needn't be the lowest in the cell. Where hops were searched, it then settled, step by step, into any lower minimum that it reaches with its charge kept, either over less than 0.2 eV or, if that minimum is no hop away, by a way no higher than its lowest hop. The film wasn't annealed about it. Only whole, neutral N₂ was searched. The first starts lay within about 3.5 Å of the chosen O, and were followed wherever they relaxed to. No dispersion correction was added, which would lower a molecule's energy in the film. Its turning and rattling are treated as harmonic vibrations, which is crude in a wide void. A formation energy counts from the free molecule at rest. A site that has no such form, as one that traps nothing, has no value. Two sites that lead to one form count once. The methods share their sites, so they can agree on a difference that is only the sites' scatter. At 30 sites of ten such defects in three compositions, r²SCAN's search was repeated with up to twice the starts and other random shakes. Of their 55 forms, 51 kept their energy within 0.05 eV. The other four differed by 0.3 to 0.5 eV (20 to 35% of r²SCAN's mean gap), two each way, so a search can miss a lower form. In cells four times as large, relaxed again in r²SCAN at the lower cutoff and with no new search, 55 formation energies moved by 0.13 eV, and 39 levels by 0.12 (root mean squares; both about 9% of that gap). Those of charged added O, of two holes and of two trapped electrons moved by up to 0.5. At the same structures, 16 r²SCAN levels differed in VASP by 0.04 eV, and 47 formation energies by 0.08 (root mean squares; 3 and 6% of that gap). No energy or level of this defect in an amorphous film was compared with a measurement, so those and their trends with composition are unchecked."], "members": [{"member": "In:Ga:Zn = 0:2:1, cooled at 10 K/ps", "note": "Over 8 of 8 sites, with a standard error of about 0.13. Hops were searched at 8 sites, which lets a form settle lower.", "r²SCAN": 0.52, "HSE06": 0.89, "DD-PBE0": 0.85, "HISS": 0.79, "HSE06, relaxed": 0.89}, {"member": "In:Ga:Zn = 1:2:1, cooled at 10 K/ps", "note": "Over 8 of 8 sites, with a standard error of about 0.09. Hops were searched at 7 sites, which lets a form settle lower.", "r²SCAN": 0.74, "HSE06": 1.08, "DD-PBE0": 1.03, "HISS": 0.91, "HSE06, relaxed": 1.08}, {"member": "In:Ga:Zn = 2:2:1, cooled at 10 K/ps", "note": "Over 8 of 8 sites, with a standard error of about 0.16. Hops were searched at 7 sites, which lets a form settle lower.", "r²SCAN": 0.72, "HSE06": 1.07, "DD-PBE0": 1.03, "HISS": 0.92, "HSE06, relaxed": 1.07}, {"member": "In:Ga:Zn = 3:2:1, cooled at 10 K/ps", "note": "Over 8 of 8 sites, with a standard error of about 0.16. Hops were searched at 8 sites, which lets a form settle lower.", "r²SCAN": 1.15, "HSE06": 1.53, "DD-PBE0": 1.5, "HISS": 1.4, "HSE06, relaxed": 1.52}], "agreement": {"margin": 0.23, "all methods": {"on_each_member's_sign": {"agree": 4, "disagree": 0}, "on_each_pair's_order": {"agree": 3, "disagree": 0, "too_close_to_tell": 3}}, "HSE06 against r²SCAN": {"on_each_member's_sign": {"agree": 4, "disagree": 0}, "on_each_pair's_order": {"agree": 3, "disagree": 0, "too_close_to_tell": 3}, "mean_difference": 0.36, "mean_absolute_difference_as_percent_of_the_mean_size": 46.0, "mean_absolute_difference_in_changes_between_members_as_percent_of_their_mean_size": 7.3}, "DD-PBE0 against r²SCAN": {"on_each_member's_sign": {"agree": 4, "disagree": 0}, "on_each_pair's_order": {"agree": 3, "disagree": 0, "too_close_to_tell": 3}, "mean_difference": 0.32, "mean_absolute_difference_as_percent_of_the_mean_size": 40.9, "mean_absolute_difference_in_changes_between_members_as_percent_of_their_mean_size": 10.5}, "HISS against r²SCAN": {"on_each_member's_sign": {"agree": 4, "disagree": 0}, "on_each_pair's_order": {"agree": 3, "disagree": 0, "too_close_to_tell": 3}, "mean_difference": 0.223, "mean_absolute_difference_as_percent_of_the_mean_size": 28.4, "mean_absolute_difference_in_changes_between_members_as_percent_of_their_mean_size": 18.3}, "HSE06, relaxed against r²SCAN": {"on_each_member's_sign": {"agree": 4, "disagree": 0}, "on_each_pair's_order": {"agree": 3, "disagree": 0, "too_close_to_tell": 3}, "mean_difference": 0.358, "mean_absolute_difference_as_percent_of_the_mean_size": 45.7, "mean_absolute_difference_in_changes_between_members_as_percent_of_their_mean_size": 5.8}}}]}